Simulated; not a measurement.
{"series": "Adsorption of the chlorosilanes on diamond(100)-(2×1), with one H on each dimer atom, beyond DFT", "what_changes": "the number of Cl", "about": "These values are gathered from the members' own records, and the series may have further members that aren't given here. A pair of members is compared in the methods that have both. The methods disagree on it if two put it in opposite orders, each by more than any stated margin, and it's otherwise too close to tell if one is within that margin. Signs are counted likewise. A percentage is null where the mean size is within the margin. Agreement between methods doesn't show that they're right.", "quantities": [{"quantity": "adsorption energy, in eV", "methods_and_checks": ["Plane-wave PAW DFT, with one adsorbate in a periodic slab's cell. A learned potential proposed the poses, r²SCAN+rVV10 relaxed the best, and the other functionals took its lowest structure, which they relaxed again on metals and left as it was elsewhere, so another form may be lower in them. Each value is for the lowest structure found in which the adsorbate stays whole, counted from the clean slab and the free adsorbate, and is negative for binding. A member that reacted in every start, or in effect in its lowest structure, is missing. Reactions weren't searched for and no barrier was calculated, so a member with no remark on a lower product may be only metastable too. Members can also differ in their cell, as each one's coverage shows, and unlike surfaces in their slab's thickness and in how fully they're ended. The methods beyond DFT are single points on r²SCAN+rVV10's structures. The RPA takes the whole slab and PBEsol's orbitals, and rSE adds renormalised single excitations. A CCSD(T)-corrected value is RPA+rSE's on the slab, or failing that r²SCAN+rVV10's, plus CCSD(T)'s difference from it on a capped cluster."], "members": [{"member": "SiH4", "note": "1.0 per nm²; no bond to the surface; in r²SCAN+rVV10 its class is unchecked against measurements; in CCSD(T) its class is unchecked against measurements", "CCSD(T)-corrected": -0.15, "RPA+rSE": -0.16, "RPA": -0.12, "r²SCAN+rVV10": -0.17, "rev-vdW-DF2": -0.16, "RPBE-D3": -0.16, "HSE06-D3": -0.21, "ωB97M-V": -0.21}, {"member": "SiCl4", "note": "1.0 per nm²; no bond to the surface; in r²SCAN+rVV10 its class is unchecked against measurements; in CCSD(T) its class is unchecked against measurements; a value beyond DFT has a doubt", "CCSD(T)-corrected": -0.32, "RPA+rSE": -0.33, "RPA": -0.27, "r²SCAN+rVV10": -0.35, "rev-vdW-DF2": -0.3, "RPBE-D3": -0.33, "HSE06-D3": -0.41, "ωB97M-V": -0.42}], "agreement": {"margin": 0.05, "all methods": {"on_each_member's_sign": {"agree": 2, "disagree": 0}, "on_each_pair's_order": {"agree": 1, "disagree": 0}}, "RPA+rSE against CCSD(T)-corrected": {"on_each_member's_sign": {"agree": 2, "disagree": 0}, "on_each_pair's_order": {"agree": 1, "disagree": 0}, "mean_difference": -0.01, "mean_absolute_difference_as_percent_of_the_mean_size": 4.3, "mean_absolute_difference_in_changes_between_members_as_percent_of_their_mean_size": 0.0}, "RPA against CCSD(T)-corrected": {"on_each_member's_sign": {"agree": 2, "disagree": 0}, "on_each_pair's_order": {"agree": 1, "disagree": 0}, "mean_difference": 0.04, "mean_absolute_difference_as_percent_of_the_mean_size": 17.0, "mean_absolute_difference_in_changes_between_members_as_percent_of_their_mean_size": 11.8}, "r²SCAN+rVV10 against CCSD(T)-corrected": {"on_each_member's_sign": {"agree": 2, "disagree": 0}, "on_each_pair's_order": {"agree": 1, "disagree": 0}, "mean_difference": -0.025, "mean_absolute_difference_as_percent_of_the_mean_size": 10.6, "mean_absolute_difference_in_changes_between_members_as_percent_of_their_mean_size": 5.9}, "rev-vdW-DF2 against CCSD(T)-corrected": {"on_each_member's_sign": {"agree": 2, "disagree": 0}, "on_each_pair's_order": {"agree": 1, "disagree": 0}, "mean_difference": 0.005, "mean_absolute_difference_as_percent_of_the_mean_size": 6.4, "mean_absolute_difference_in_changes_between_members_as_percent_of_their_mean_size": 17.6}, "RPBE-D3 against CCSD(T)-corrected": {"on_each_member's_sign": {"agree": 2, "disagree": 0}, "on_each_pair's_order": {"agree": 1, "disagree": 0}, "mean_difference": -0.01, "mean_absolute_difference_as_percent_of_the_mean_size": 4.3, "mean_absolute_difference_in_changes_between_members_as_percent_of_their_mean_size": 0.0}, "HSE06-D3 against CCSD(T)-corrected": {"on_each_member's_sign": {"agree": 2, "disagree": 0}, "on_each_pair's_order": {"agree": 1, "disagree": 0}, "mean_difference": -0.075, "mean_absolute_difference_as_percent_of_the_mean_size": 31.9, "mean_absolute_difference_in_changes_between_members_as_percent_of_their_mean_size": 17.6}, "ωB97M-V against CCSD(T)-corrected": {"on_each_member's_sign": {"agree": 2, "disagree": 0}, "on_each_pair's_order": {"agree": 1, "disagree": 0}, "mean_difference": -0.08, "mean_absolute_difference_as_percent_of_the_mean_size": 34.0, "mean_absolute_difference_in_changes_between_members_as_percent_of_their_mean_size": 23.5}}}]}